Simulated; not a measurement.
{"series": "Wet etching by HF₂⁻, with 3 further water molecules: M(OH)₂(H₂O)–AsH₂", "what_changes": "the element M", "about": "These values are gathered from the members' own records, and the series may have further members that aren't given here. A pair of members is compared in the methods that have both. The methods disagree on it if two put it in opposite orders, each by more than any stated margin, and it's otherwise too close to tell if one is within that margin. Signs are counted likewise. A percentage is null where the mean size is within the margin. Agreement between methods doesn't show that they're right.", "quantities": [{"quantity": "the free-energy barrier at 25 °C, in kJ/mol, as the largest rise from the separate reactants, their complex or an intermediate", "methods_and_checks": ["Each cluster is a free molecule, whose name gives the bond that breaks after a dash, or as atoms 1 and 2 of its SMILES, and one step's rate isn't a film's etch rate. The functionals' values are def2-TZVPD single points by PySCF 2.15.1, in SMD water unless another continuum is named, on B3LYP-D4's structures, which a learned potential proposed, and with B3LYP-D4's vibrations. Any CCSD(T) is Psi4 1.11's DLPNO, with MP2's correction to the basis limit and ωB97M-V's solvation. The separate reactants are the cluster alone, and the etchant with its waters, each at 1 mol/L but for water, which is pure. Every method's barrier is along the path whose top is the lowest found by ωB97M-V, though it may start from a minimum beside that path, and every method's highest free energy is on that same path, which needn't be the lowest by the other methods. These calculations missed their check against measurements. ωB97M-V's barriers are 13 kJ/mol (17%) off on average for molecules in water, and order 49 of 53 clearly different pairs rightly, but its differences are about as far off as the measured ones are large. Against films' etch rates it's 27 kJ/mol (30%) off for Si, Ge and their compounds, and 44 (54%) too low for metals' oxides. It orders only 24 of 35 clear pairs of films rightly, and wrongly makes nitride faster than silica in dilute HF, and Ge slower than Si in H₂O₂.", "A metal starts with at most four neighbours here, fewer than it has in many solids, and so may react far more easily than its film. Its levels include its uptake of water, which is taken to be fast, so they aren't like for like with a nonmetal's. It can take up only the case's own few waters, which it shares with any second metal, so it may still have too few."], "members": [{"member": "Ga(OH)₂(H₂O)–AsH₂", "note": "Binding first. Its record lists a doubt.", "ωB97M-V": 87.2, "PBE0-D3(BJ)": 78.2, "r²SCAN-D4": 80.0, "LC-ωPBE-D3(BJ)": 65.0, "ωB97M-V in C-PCM": 107.1}, {"member": "In(OH)₂(H₂O)–AsH₂", "note": "Binding first. Its record lists a doubt.", "ωB97M-V": 98.1, "PBE0-D3(BJ)": 97.9, "r²SCAN-D4": 90.0, "LC-ωPBE-D3(BJ)": 79.2, "ωB97M-V in C-PCM": 115.9}], "agreement": {"margin": 4.0, "all methods": {"on_each_member's_sign": {"agree": 2, "disagree": 0}, "on_each_pair's_order": {"agree": 1, "disagree": 0}}, "PBE0-D3(BJ) against ωB97M-V": {"on_each_member's_sign": {"agree": 2, "disagree": 0}, "on_each_pair's_order": {"agree": 1, "disagree": 0}, "mean_difference": -4.6, "mean_absolute_difference_as_percent_of_the_mean_size": 5.0, "mean_absolute_difference_in_changes_between_members_as_percent_of_their_mean_size": 80.7}, "r²SCAN-D4 against ωB97M-V": {"on_each_member's_sign": {"agree": 2, "disagree": 0}, "on_each_pair's_order": {"agree": 1, "disagree": 0}, "mean_difference": -7.65, "mean_absolute_difference_as_percent_of_the_mean_size": 8.3, "mean_absolute_difference_in_changes_between_members_as_percent_of_their_mean_size": 8.3}, "LC-ωPBE-D3(BJ) against ωB97M-V": {"on_each_member's_sign": {"agree": 2, "disagree": 0}, "on_each_pair's_order": {"agree": 1, "disagree": 0}, "mean_difference": -20.5, "mean_absolute_difference_as_percent_of_the_mean_size": 22.2, "mean_absolute_difference_in_changes_between_members_as_percent_of_their_mean_size": 30.3}, "ωB97M-V in C-PCM against ωB97M-V": {"on_each_member's_sign": {"agree": 2, "disagree": 0}, "on_each_pair's_order": {"agree": 1, "disagree": 0}, "mean_difference": 18.9, "mean_absolute_difference_as_percent_of_the_mean_size": 20.3, "mean_absolute_difference_in_changes_between_members_as_percent_of_their_mean_size": 19.3}}}, {"quantity": "the path's highest free energy above the separate reactants at 25 °C, in kJ/mol", "methods_and_checks": ["Each cluster is a free molecule, whose name gives the bond that breaks after a dash, or as atoms 1 and 2 of its SMILES, and one step's rate isn't a film's etch rate. The functionals' values are def2-TZVPD single points by PySCF 2.15.1, in SMD water unless another continuum is named, on B3LYP-D4's structures, which a learned potential proposed, and with B3LYP-D4's vibrations. Any CCSD(T) is Psi4 1.11's DLPNO, with MP2's correction to the basis limit and ωB97M-V's solvation. The separate reactants are the cluster alone, and the etchant with its waters, each at 1 mol/L but for water, which is pure. Every method's barrier is along the path whose top is the lowest found by ωB97M-V, though it may start from a minimum beside that path, and every method's highest free energy is on that same path, which needn't be the lowest by the other methods. These calculations missed their check against measurements. ωB97M-V's barriers are 13 kJ/mol (17%) off on average for molecules in water, and order 49 of 53 clearly different pairs rightly, but its differences are about as far off as the measured ones are large. Against films' etch rates it's 27 kJ/mol (30%) off for Si, Ge and their compounds, and 44 (54%) too low for metals' oxides. It orders only 24 of 35 clear pairs of films rightly, and wrongly makes nitride faster than silica in dilute HF, and Ge slower than Si in H₂O₂.", "A metal starts with at most four neighbours here, fewer than it has in many solids, and so may react far more easily than its film. Its levels include its uptake of water, which is taken to be fast, so they aren't like for like with a nonmetal's. It can take up only the case's own few waters, which it shares with any second metal, so it may still have too few."], "members": [{"member": "Ga(OH)₂(H₂O)–AsH₂", "ωB97M-V": 55.8, "PBE0-D3(BJ)": 44.5, "r²SCAN-D4": 37.7, "LC-ωPBE-D3(BJ)": 43.7, "ωB97M-V in C-PCM": 58.2}, {"member": "In(OH)₂(H₂O)–AsH₂", "ωB97M-V": 70.6, "PBE0-D3(BJ)": 67.5, "r²SCAN-D4": 51.8, "LC-ωPBE-D3(BJ)": 59.2, "ωB97M-V in C-PCM": 69.6}], "agreement": {"margin": 4.0, "all methods": {"on_each_member's_sign": {"agree": 2, "disagree": 0}, "on_each_pair's_order": {"agree": 1, "disagree": 0}}, "PBE0-D3(BJ) against ωB97M-V": {"on_each_member's_sign": {"agree": 2, "disagree": 0}, "on_each_pair's_order": {"agree": 1, "disagree": 0}, "mean_difference": -7.2, "mean_absolute_difference_as_percent_of_the_mean_size": 11.4, "mean_absolute_difference_in_changes_between_members_as_percent_of_their_mean_size": 55.4}, "r²SCAN-D4 against ωB97M-V": {"on_each_member's_sign": {"agree": 2, "disagree": 0}, "on_each_pair's_order": {"agree": 1, "disagree": 0}, "mean_difference": -18.4, "mean_absolute_difference_as_percent_of_the_mean_size": 29.2, "mean_absolute_difference_in_changes_between_members_as_percent_of_their_mean_size": 4.7}, "LC-ωPBE-D3(BJ) against ωB97M-V": {"on_each_member's_sign": {"agree": 2, "disagree": 0}, "on_each_pair's_order": {"agree": 1, "disagree": 0}, "mean_difference": -11.7, "mean_absolute_difference_as_percent_of_the_mean_size": 18.6, "mean_absolute_difference_in_changes_between_members_as_percent_of_their_mean_size": 4.7}, "ωB97M-V in C-PCM against ωB97M-V": {"on_each_member's_sign": {"agree": 2, "disagree": 0}, "on_each_pair's_order": {"agree": 1, "disagree": 0}, "mean_difference": 0.7, "mean_absolute_difference_as_percent_of_the_mean_size": 2.7, "mean_absolute_difference_in_changes_between_members_as_percent_of_their_mean_size": 23.0}}}]}